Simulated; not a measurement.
{"property": "nucleation of a metal on a surface: a small cluster, flat against heaped", "metal": "Ti", "atoms": 4, "substrate": "monolayer h-BN", "series": ["Ti clusters on monolayer h-BN, by the number of atoms", "Clusters of 4 atoms on monolayer h-BN, by the metal", "Clusters of 4 Ti atoms, by the substrate"], "slab": "It's one free-standing layer. Its cell has 50 atoms.", "method": "Plane-wave PAW DFT, with a dipole correction, a 2×2 k-mesh and 0.03 eV of Gaussian smearing, from which the energies are extrapolated to none. r²SCAN+rVV10 (cutoff 510 eV) chose the structures. PBEsol (510 eV) and rev-vdW-DF2 (510 eV) relaxed those again wherever they give a value, with no wider search. Each of these has its own lattice constant. HSE06+D3(BJ) (510 eV) gives single points on r²SCAN+rVV10's structures. In the DFT code each final energy had a search for lower electronic states with collinear spins, which doesn't try every magnetic order. There is no spin–orbit, zero-point or thermal term, and no vibrations were calculated. The free atom is in each method's lowest state, which needn't be the real atom's.", "search": "The learned potentials PET-MAD-S v1.6.0 and PET-OMat-S v1.0.0 (with D3) and a third one relaxed 450 random, grown and altered starts, and any that split or came within 4.3 Å of its periodic image was dropped. r²SCAN+rVV10 at 450 eV on a 1×1 k-mesh shifted off Γ began to relax 16 of their low structures, and went on with 6, of which 2 had the full settings. A potential also chose some of the relaxations' steps, but every structure here ends on DFT's own forces (at most 0.06 eV/Å, or 0.08 in the other relaxed methods).", "definitions": "A cluster is heaped if an atom sits on top of others, or stands over 1.2 Å above one and clearly further from the slab, so an upright one counts. Any other is called flat, and can be tilted, puckered or even three-dimensional. Either may be a saddle. One under which a bond of the slab has parted counts apart, as reacted. Reactions, alloying and defects weren't searched for. But for their difference, the energies are of the lower of flat and heaped, and a positive binding is a gain.", "known_errors": "This method missed our own marks against measurements. In r²SCAN+rVV10, dimers' binding on metals had a median error of 47% (0.09 eV; always guessing the measured median gives 34%), too strong in 6 of 14, with the right sign in 10 of 11 changes over 0.1 eV. Lone atoms' binding, nearly all on metals, had a median error of 26% (0.53 eV; always guessing the measured median gives 15%), too strong in 21 of 26, with the right sign in 48 of 62 changes over 0.1 eV. Whether the flat cluster of six is the lower gave the observed wetting in 50 of 59 pairs, and wrongly said 'wets' in 9 and 'does not wet' in 0, while guessing that metals alone are wetted gets 50. No nitride, silica or passivated face was among these. A search of twice the effort from another seed, on 25 random pairs of this sort, ended over 0.1 eV lower for 8 of 129 structures and as much higher for 1 (by at most 1.2 eV, or 11% of that one's binding against free atoms). It found 6 forms that the first hadn't, and missed 3. With a denser mesh (and a metal one layer thicker) or a wider sheet, the binding per atom of 12 clusters of four against free atoms moved by at most 0.09 eV (2%). Heaped less flat moved by at most 0.11 eV (10% of its mean size), but for one case whose new search missed the lowest heap, by 2.0 eV.", "energies_eV": {"heaped less flat, for the whole cluster (positive if flat is lower)": {"r²SCAN+rVV10": 0.23, "PBEsol": 0.29, "rev-vdW-DF2": 0.23, "HSE06+D3(BJ)": 0.29}, "binding per atom, against lone adatoms": {"r²SCAN+rVV10": 1.56, "PBEsol": 2.29, "rev-vdW-DF2": 2.11, "HSE06+D3(BJ)": 1.41}, "binding of the last atom, against a lone adatom": {"r²SCAN+rVV10": 2.18, "PBEsol": 2.82, "rev-vdW-DF2": 2.62}, "energy per atom over the bulk metal": {"r²SCAN+rVV10": 2.49, "PBEsol": 2.41, "rev-vdW-DF2": 2.35}, "binding per atom, against free atoms": {"r²SCAN+rVV10": 2.39, "PBEsol": 3.41, "rev-vdW-DF2": 3.03, "HSE06+D3(BJ)": 2.08}, "binding against two clusters, of 2 and 2 atoms": {"r²SCAN+rVV10": 3.83, "PBEsol": 4.27, "rev-vdW-DF2": 3.71, "HSE06+D3(BJ)": 3.67}}, "agreement_on_the_sign": {"heaped less flat, for the whole cluster (positive if flat is lower)": "all 4 methods agree", "binding per atom, against lone adatoms": "all 4 methods agree"}, "structures_in_r²SCAN+rVV10": {"surface_cell_ang": [[12.5, 0.0], [6.25, 10.82]], "flat": {"shape": "planar", "raised_atoms": 0, "distances_between_neighbours_ang": [2.39, 2.39, 2.52, 2.61, 2.62], "each_atom's_nearest_in_the_slab_ang": ["N 2.17, B 2.42, B 2.44", "N 2.18, B 2.42, B 2.44", "N 2.17, B 2.40, B 2.40", "N 2.23, B 2.41"], "heights_over_the_clean_slab's_highest_atom_but_H_ang": [2.44, 2.45, 2.36, 2.46], "largest_move_of_a_slab_atom_but_H_ang": 0.53, "bader_charge_e": 1.75, "atoms'_Hirshfeld_moments_muB": [-0.1, -0.1, -0.2, 2.2], "moment_of_the_cell_muB": 2.0, "highest_filled_and_lowest_empty_level_on_the_mesh_from_the_vacuum_eV": [-3.34, -2.55], "binding_within_the_cluster_lifted_off_and_frozen_eV": 6.09, "binding_of_that_frozen_cluster_to_the_slab_eV": 3.47, "distance_to_its_periodic_image_ang": 9.0, "atoms_from_its_middle_ang": ["Ti -0.57 -1.12 0.01", "Ti 0.69 1.06 0.02", "Ti 1.82 -1.05 -0.06", "Ti -1.93 1.11 0.03"], "nearest_slab_atoms_ang": ["N 1.87 -1.07 -2.24", "N -0.68 -1.08 -2.16", "N 0.60 1.15 -2.15", "N -1.94 1.13 -2.20", "B 0.60 -1.80 -1.99", "B 1.87 0.39 -1.99", "B -0.67 0.39 -1.89", "B 3.10 -1.78 -2.42", "B -1.92 -1.78 -2.36", "B 0.59 2.56 -2.36", "B -3.18 0.39 -2.41", "B -1.92 2.57 -2.41", "N 0.59 -3.25 -2.30", "N 3.12 1.13 -2.29"]}, "heaped": {"shape": "three-dimensional", "raised_atoms": 1, "distances_between_neighbours_ang": [2.5, 2.5, 2.52, 2.53, 2.71, 2.71], "each_atom's_nearest_in_the_slab_ang": ["B 4.39", "N 2.16, B 2.43, B 2.44", "N 2.16, B 2.43, B 2.44", "N 2.17, B 2.44, B 2.44"], "heights_over_the_clean_slab's_highest_atom_but_H_ang": [4.56, 2.35, 2.35, 2.35], "largest_move_of_a_slab_atom_but_H_ang": 0.41, "bader_charge_e": 1.46, "atoms'_Hirshfeld_moments_muB": [1.8, -0.3, -0.3, 0.7], "moment_of_the_cell_muB": 2.0, "highest_filled_and_lowest_empty_level_on_the_mesh_from_the_vacuum_eV": [-3.16, -2.35], "binding_within_the_cluster_lifted_off_and_frozen_eV": 6.82, "binding_of_that_frozen_cluster_to_the_slab_eV": 2.51, "distance_to_its_periodic_image_ang": 10.0, "atoms_from_its_middle_ang": ["Ti 0.14 -0.08 1.66", "Ti -0.04 1.48 -0.55", "Ti -1.30 -0.70 -0.55", "Ti 1.20 -0.69 -0.55"], "nearest_slab_atoms_ang": ["N -0.05 1.50 -2.71", "N -1.33 -0.71 -2.71", "N 1.23 -0.71 -2.72", "B -1.32 0.76 -2.49", "B 1.22 0.76 -2.51", "B -0.05 -1.44 -2.51", "B -2.56 -1.42 -2.89", "B -0.05 2.93 -2.89", "B 2.46 -1.42 -2.90", "N 2.47 1.48 -2.80", "N -0.05 -2.89 -2.80", "N -2.57 1.48 -2.78"]}}, "states_in_HSE06+D3(BJ)": {"flat": {"moment_of_the_cell_muB": 2.0, "highest_filled_and_lowest_empty_level_on_the_mesh_from_the_vacuum_eV": [-3.58, -2.4]}, "heaped": {"moment_of_the_cell_muB": 2.0, "highest_filled_and_lowest_empty_level_on_the_mesh_from_the_vacuum_eV": [-3.42, -2.11]}, "clean slab": {"band_edges_from_the_vacuum_on_a_3x3_mesh_through_Gamma_eV": [-6.57, -0.9]}, "D3's_part_of_heaped_less_flat_which_can_jump_with_coordination_eV": 0.18}, "lone_adatom": {"binding_against_the_free_atom_eV": {"r²SCAN+rVV10": 0.83, "PBEsol": 1.12, "rev-vdW-DF2": 0.93, "HSE06+D3(BJ)": 0.67}, "in_r²SCAN+rVV10": {"each_atom's_nearest_in_the_slab_ang": ["N 2.48, N 2.50, B 2.50, N 2.50, B 2.51, B 2.53"], "heights_over_the_clean_slab's_highest_atom_but_H_ang": [2.07], "largest_move_of_a_slab_atom_but_H_ang": 0.04, "bader_charge_e": 0.38, "atoms'_Hirshfeld_moments_muB": [3.2], "moment_of_the_cell_muB": 4.0, "highest_filled_and_lowest_empty_level_on_the_mesh_from_the_vacuum_eV": [-3.36, -1.95]}}, "free_atom's_unpaired_electrons": {"r²SCAN+rVV10": 4.0, "PBEsol": 4.0, "rev-vdW-DF2": 3.5, "HSE06+D3(BJ)": 2.0}, "bulk_metal_cohesive_energy_eV": {"r²SCAN+rVV10": 4.88, "PBEsol": 5.82, "rev-vdW-DF2": 5.38}, "clean_slab_in_r²SCAN+rVV10": {"band_edges_from_the_vacuum_on_a_3x3_mesh_through_Gamma_eV": [-6.04, -0.84]}, "other_runs": "Those of the lone adatom, the clean slab and the other references are in this pair's record of two atoms, and each smaller cluster's in its own.", "run_times": ["relaxations with a learned potential, and not DFT, 5 runs (54 atoms): 2 to 11 s each on one shared H100.", "search for a cluster's structures on the learned potential PET-MAD-S v1.6.0 (54 atoms): 253 s on 8 vCPUs (AMD EPYC).", "search for a cluster's structures on the learned potential PET-OMat-S v1.0.0 (54 atoms): 216 s on 8 vCPUs (AMD EPYC).", "r²SCAN+rVV10 points of a first look at a cluster, in the DFT code, 8 runs (54 atoms): 64 to 209 s each on 8 vCPUs (AMD EPYC, Intel Xeon).", "r²SCAN+rVV10 points of a first look at a cluster (first steps chosen on PET-MAD-S v1.6.0, corrected to them), in the DFT code, 4 runs (54 atoms): 96 to 197 s each on 8 vCPUs (AMD EPYC, Intel Xeon).", "r²SCAN+rVV10 points of a first look at a cluster (first steps chosen on PET-OMat-S v1.0.0, corrected to them), in the DFT code, 4 runs (54 atoms): 99 to 241 s each on 8 vCPUs (AMD EPYC, Intel Xeon).", "r²SCAN+rVV10 points that relax a cluster (first steps chosen on PET-OMat-S v1.0.0, corrected to them), in the DFT code, 2 runs (54 atoms): 145 to 720 s each on 8 vCPUs (AMD EPYC 9755, Intel Xeon).", "r²SCAN+rVV10 points that relax a cluster (first steps chosen on PET-MAD-S v1.6.0, corrected to them), in the DFT code, 2 runs (54 atoms): 176 to 239 s each on 8 vCPUs (Intel Xeon).", "r²SCAN+rVV10 points that relax a cluster, in the DFT code, 2 runs (54 atoms): 210 to 265 s each on 8 vCPUs (Intel Xeon).", "r²SCAN+rVV10 points that relax a cluster, with the search for lower states (first steps chosen on PET-OMat-S v1.0.0, corrected to them), in the DFT code (54 atoms): 255 s on 16 vCPUs (AMD EPYC).", "r²SCAN+rVV10 points that relax a cluster, with the search for lower states, in the DFT code (54 atoms): 295 s on 16 vCPUs (AMD EPYC).", "PBEsol points that relax a cluster, with the search for lower states (first steps chosen on PET-OMat-S v1.0.0, corrected to them), in the DFT code (54 atoms): 205 s on 16 vCPUs (Intel Xeon).", "rev-vdW-DF2 points that relax a cluster, with the search for lower states (first steps chosen on PET-OMat-S v1.0.0, corrected to them), in the DFT code (54 atoms): 107 s on 16 vCPUs (AMD EPYC).", "HSE06+D3(BJ) single point of a cluster on its slab, with the search for lower states, in the DFT code, 2 runs (54 atoms): 1,783 to 2,406 s each on 32 vCPUs (AMD EPYC 9755, Intel Xeon).", "r²SCAN+rVV10 single points of a cluster lifted off its slab, with the search for lower states, in the DFT code, 2 runs (4 atoms): 977 to 988 s each on 8 vCPUs (Intel Xeon).", "PBEsol points that relax a cluster, with the search for lower states, in the DFT code (54 atoms): 281 s on 16 vCPUs (Intel Xeon).", "rev-vdW-DF2 points that relax a cluster, with the search for lower states, in the DFT code (54 atoms): 464 s on 16 vCPUs (Intel Xeon)."]}